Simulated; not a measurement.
{"title": "Cl dissolved in Ta₂C, between its sites and at its vacancies", "series": ["Cl in conducting carbides, at vacancies", "Cl in conducting carbides, between the sites", "Light impurities in Ta₂C, at C vacancies", "Light impurities in Ta₂C, at Ta vacancies", "Light impurities in Ta₂C, between the sites"], "method": "Plane-wave PAW DFT in VASP 6.6.1, in a neutral periodic cell of the ideal crystal, of fixed size, with no spin–orbit coupling. The supercells have no spin, though PBEsol tested the guest's main structures for a moment. The learned potentials PET-OMat-S 1.0 and PET-MAD-S 1.6 proposed structures and shaped the optimiser's steps, and give none of the values. r²SCAN relaxed them with quicker settings: a coarse 2×2×2 k-mesh, a smearing of 0.2 eV, a cutoff of 400 eV, and softer PAW datasets, some with fewer semicore shells. Those also gave the guest's force constants, by central differences with the host held still. Its final energies are single points at 500 eV, with the recommended or harder datasets, on a 5×5×5 mesh in the coarse mesh's density (Harris's energy), extrapolated from a smearing of 0.1 eV to none. For those each structure was given any symmetry that it had within 0.1 Å, and stretched to those datasets' lattice, which was relaxed at 800 eV. r²SCAN+rVV10, PBEsol and RPBE gave single points at those structures on the coarse mesh, stretched to each one's own lattice (for r²SCAN+rVV10 only to first order, by the pressure), and take r²SCAN's correction for the mesh and its force constants. Each relaxed its own gases and elements.", "search": "Each potential relaxed the guest from starts all over the crystal and within 2.8 Å of each vacancy, and shook the lowest forms. Forms with a neighbour of another element in the vacancy, and the guest at that neighbour's site, were also sought. r²SCAN screened the unlike low ones by single points, and relaxed the likeliest. A lower form can be missed, and the guest meets no other defect or guest. Twenty random cases were searched again, harder and from another seed but with the same potentials. They gave no lower interstitial, and one trap that was 0.04 eV lower. ", "definitions": "A solution energy is that of putting one guest atom in the crystal, in the lowest form found, and is positive where that costs energy. It's static unless it has the zero-point energies, of the guest and the gas alone. At a vacancy the guest may take the empty site or lie beside it, and the removed atom joins its own pure element (diamond; body-centred cubic Ta), so those energies are lower in a crystal that is poor in that element, and the sites are not for one equilibrium. A binding energy is that gained when an interstitial guest meets a vacancy that is already there. A solubility is the guests per host atom in equilibrium with 1 bar of each named gas, for an ideal gas and guests that don't meet. Above about −2 it only says how far the guest's activity must fall for the solution to be dilute, and any compound that the guest forms with the host would cap it. Values at a temperature count the guest's own harmonic vibrations and its equivalent places, but not the host's vibrations, expansion, melting or changes of phase, which can be worth a decade or two. A relaxation volume is the defect's swelling of the crystal at a fixed shape: the rise in the cell's pressure times its volume, over the bulk modulus for an even scaling of the perfect crystal. A free crystal's can differ much where the crystal is anisotropic or its atoms shift under pressure, and a small one even in sign. The strain energy is roughly what the even swelling would release, and hasn't been taken off.", "known_errors": "We found no sound measurement for this sort of guest and host, so these values are unchecked. In tests, a still finer mesh moved solution and binding energies by up to 0.07 eV (6%) in eight cases, harder datasets at 600 eV by up to 0.04 eV (1%) in six, and a self-consistent density moved five solution energies by up to 0.03 eV (1%). Seventeen metals' vacancies were within 3% of a second program's. The fine mesh's own correction can be 0.6 eV (20 to 60%), so the other methods, which borrow it, aren't wholly independent. The cell's size wasn't tested. Relaxation volumes come from the coarse mesh, and were up to 12% off for five interstitials, and probably about 20% for copper's vacancy, though one doubtful test gave 50%.", "doubts": ["Some of these results are doubtful; see the notes after them."], "host": {"name": "Ta₂C", "structure": "anti-CdI₂ type", "space_group": "P-3m1 (164)", "r²SCAN lattice constants, Å": [3.113, 3.113, 4.946], "r²SCAN bulk modulus, under a uniform stretch with no relaxation, GPa": 289, "supercell": "108 sites, about 12 Å or more from their images", "formation energy, eV per atom": {"r²SCAN": -0.72, "r²SCAN+rVV10": -0.72, "PBEsol": -0.66, "RPBE": -0.65}, "r²SCAN mean Bader charges, e": {"Ta": 0.97, "C": -1.94}}, "forms": {"as an interstitial": {"solution energy, eV": {"from Cl₂ gas": {"static": {"r²SCAN": 4.68, "r²SCAN+rVV10": 4.49, "PBEsol": 3.64, "RPBE": 4.82}, "with zero-point energies": {"r²SCAN": 4.73, "r²SCAN+rVV10": 4.54, "PBEsol": 3.7, "RPBE": 4.87}}, "from HCl, leaving H₂": {"static": {"r²SCAN": 5.65, "r²SCAN+rVV10": 5.46, "PBEsol": 4.58, "RPBE": 5.73}, "with zero-point energies": {"r²SCAN": 5.68, "r²SCAN+rVV10": 5.48, "PBEsol": 4.6, "RPBE": 5.75}}}, "agreement": "r²SCAN, r²SCAN+rVV10, PBEsol and RPBE put the static solution energy from Cl₂ gas from 3.64 to 4.82 eV, a spread of 25% of r²SCAN's value.", "log₁₀ of the solubility in this form": {"under Cl₂": {"100 °C": {"r²SCAN": -68.1, "r²SCAN+rVV10": -65.5, "PBEsol": -54.5, "RPBE": -70.1}, "400 °C": {"r²SCAN": -39.6, "r²SCAN+rVV10": -38.2, "PBEsol": -32.2, "RPBE": -40.8}, "800 °C": {"r²SCAN": -26.4, "r²SCAN+rVV10": -25.5, "PBEsol": -21.8, "RPBE": -27.1}}, "under HCl and H₂": {"100 °C": {"r²SCAN": -81.4, "r²SCAN+rVV10": -78.7, "PBEsol": -67.3, "RPBE": -82.5}, "400 °C": {"r²SCAN": -47.2, "r²SCAN+rVV10": -45.8, "PBEsol": -39.5, "RPBE": -47.8}, "800 °C": {"r²SCAN": -31.3, "r²SCAN+rVV10": -30.4, "PBEsol": -26.5, "RPBE": -31.7}}}, "r²SCAN's lowest form": {"form": "The guest is on a site of C, 0.01 Å from its centre. An atom of C (4.0 Å from the guest) lies off the sites, or shares one.", "guest's nearest atoms' distances, Å": {"Ta": [2.36, 2.36, 2.37, 2.37, 2.37, 2.37]}, "guest's Bader charge, e": -1.15, "guest's Bader volume, Å³": 14.3, "quanta of the guest's vibrations, meV": [45, 47, 48], "relaxation volume, Å³": 12.4, "strain energy of the fixed cell, eV": 0.09, "atoms around the guest (x y z from it, Å)": "Ta -0.01 1.94 1.34; Ta 1.68 0.98 -1.34; Ta -1.71 -0.98 1.31; Ta -1.69 0.97 -1.35; Ta 1.68 -0.98 1.36; Ta 0.00 -1.93 -1.38; C 3.12 0.00 0.00; C 1.56 -2.70 -0.01; C 1.55 2.71 0.01; C -1.57 -2.70 -0.13; C -1.58 2.71 0.00; C -3.15 0.02 -0.02"}, "other low forms": [{"static energy over that form, eV": {"r²SCAN": 0.03, "r²SCAN+rVV10": 0.03, "PBEsol": -0.11, "RPBE": -0.03}, "in r²SCAN": {"form": "The guest is on a site of C, 0.01 Å from its centre. Site with no atom of its own within 0.7 Å: C (3.1 Å from the guest). An atom of C (4.0 Å from the guest) lies off the sites, or shares one. An atom of C (4.0 Å from the guest) lies off the sites, or shares one.", "guest's nearest atoms' distances, Å": {"Ta": [2.34, 2.34, 2.35, 2.35, 2.36, 2.36]}, "guest's Bader charge, e": -1.23, "guest's Bader volume, Å³": 14.3, "quanta of the guest's vibrations, meV": [46, 48, 49], "relaxation volume, Å³": 12.1, "strain energy of the fixed cell, eV": 0.09, "atoms around the guest (x y z from it, Å)": "Ta -1.69 -0.93 1.32; Ta 0.04 -1.93 -1.32; Ta 0.00 1.94 1.34; Ta 1.68 0.97 -1.34; Ta -1.70 0.95 -1.34; Ta 1.67 -1.00 1.34; C 1.56 2.70 0.00; C -1.57 2.71 0.00; C 3.14 -0.01 0.00; C -3.16 0.03 -0.01; C 1.60 -2.72 0.01"}}, {"static energy over that form, eV": {"r²SCAN": 0.14, "r²SCAN+rVV10": 0.13, "PBEsol": 0.26, "RPBE": 0.18}, "in r²SCAN": {"form": "The guest is on a site of C, 0.22 Å from its centre. An atom of C (2.7 Å from the guest) lies off the sites, or shares one.", "guest's nearest atoms' distances, Å": {"Ta": [2.32, 2.32, 2.32, 2.45, 2.45, 2.45], "C": [2.68]}, "guest's Bader charge, e": -1.06, "guest's Bader volume, Å³": 13.9, "quanta of the guest's vibrations, meV": [45, 45, 46], "relaxation volume, Å³": 12.3, "strain energy of the fixed cell, eV": 0.09, "atoms around the guest (x y z from it, Å)": "Ta -1.73 1.00 -1.18; Ta 1.73 1.00 -1.18; Ta 0.00 -1.99 -1.18; Ta 1.63 -0.94 1.56; Ta 0.00 1.89 1.56; Ta -1.63 -0.94 1.56; C 0.00 0.00 2.68; C -3.12 0.00 0.21; C -1.56 2.71 0.21; C 3.12 0.00 0.21; C 1.56 -2.70 0.21; C -1.56 -2.70 0.21; C 1.56 2.71 0.21"}}]}, "at the C vacancy": {"lone vacancy's formation energy, eV": {"r²SCAN": 3.59, "r²SCAN+rVV10": 3.63, "PBEsol": 3.43, "RPBE": 3.27}, "solution energy, with the making of the vacancy, eV": {"from Cl₂ gas": {"static": {"r²SCAN": 4.64, "r²SCAN+rVV10": 4.46, "PBEsol": 3.88, "RPBE": 4.8}, "with zero-point energies": {"r²SCAN": 4.7, "r²SCAN+rVV10": 4.52, "PBEsol": 3.93, "RPBE": 4.85}}, "from HCl, leaving H₂": {"static": {"r²SCAN": 5.62, "r²SCAN+rVV10": 5.43, "PBEsol": 4.81, "RPBE": 5.71}, "with zero-point energies": {"r²SCAN": 5.64, "r²SCAN+rVV10": 5.46, "PBEsol": 4.84, "RPBE": 5.73}}}, "binding energy, eV": {"static": {"r²SCAN": 3.63, "r²SCAN+rVV10": 3.65, "PBEsol": 3.2, "RPBE": 3.29}, "with zero-point energies": {"r²SCAN": 3.62, "r²SCAN+rVV10": 3.65, "PBEsol": 3.2, "RPBE": 3.29}}, "agreement": "r²SCAN, r²SCAN+rVV10, PBEsol and RPBE put the static binding energy from 3.20 to 3.65 eV, a spread of 12% of r²SCAN's value.", "log₁₀ of the vacancies per host atom that would trap half of the guests": {"100 °C": {"r²SCAN": -48.2, "r²SCAN+rVV10": -48.6, "PBEsol": -42.9, "RPBE": -43.8}, "400 °C": {"r²SCAN": -26.4, "r²SCAN+rVV10": -26.6, "PBEsol": -23.5, "RPBE": -24.0}, "800 °C": {"r²SCAN": -16.2, "r²SCAN+rVV10": -16.4, "PBEsol": -14.5, "RPBE": -14.7}}, "in r²SCAN": {"form": "The guest is on a site of C, 0.0 Å from its centre.", "guest's nearest atoms' distances, Å": {"Ta": [2.36, 2.36, 2.36, 2.36, 2.36, 2.36]}, "guest's Bader charge, e": -1.17, "guest's Bader volume, Å³": 14.2, "quanta of the guest's vibrations, meV": [46, 49, 49], "relaxation volume, Å³": 8.5, "strain energy of the fixed cell, eV": 0.04, "atoms around the guest (x y z from it, Å)": "Ta 1.68 0.97 -1.34; Ta 0.00 -1.94 -1.34; Ta -1.68 0.97 -1.34; Ta 1.68 -0.97 1.34; Ta 0.00 1.94 1.34; Ta -1.68 -0.97 1.34; C -1.57 -2.71 0.00; C 1.57 2.71 0.00; C -3.13 0.00 0.00; C -1.57 2.71 0.00; C 3.13 0.00 0.00; C 1.57 -2.71 0.00"}}, "at the Ta vacancy": {"lone vacancy's formation energy, eV": {"r²SCAN": 5.4, "r²SCAN+rVV10": 5.58, "PBEsol": 5.67, "RPBE": 5.14}, "solution energy, with the making of the vacancy, eV": {"from Cl₂ gas": {"static": {"r²SCAN": 4.11, "r²SCAN+rVV10": 4.01, "PBEsol": 3.78, "RPBE": 4.23}, "with zero-point energies": {"r²SCAN": 4.15, "r²SCAN+rVV10": 4.05, "PBEsol": 3.82, "RPBE": 4.27}}, "from HCl, leaving H₂": {"static": {"r²SCAN": 5.08, "r²SCAN+rVV10": 4.97, "PBEsol": 4.71, "RPBE": 5.14}, "with zero-point energies": {"r²SCAN": 5.09, "r²SCAN+rVV10": 4.98, "PBEsol": 4.72, "RPBE": 5.15}}}, "binding energy, eV": {"static": {"r²SCAN": 5.97, "r²SCAN+rVV10": 6.07, "PBEsol": 5.54, "RPBE": 5.73}, "with zero-point energies": {"r²SCAN": 5.99, "r²SCAN+rVV10": 6.08, "PBEsol": 5.55, "RPBE": 5.74}}, "agreement": "r²SCAN, r²SCAN+rVV10, PBEsol and RPBE put the static binding energy from 5.54 to 6.07 eV, a spread of 9% of r²SCAN's value.", "log₁₀ of the vacancies per host atom that would trap half of the guests": {"100 °C": {"r²SCAN": -80.4, "r²SCAN+rVV10": -81.6, "PBEsol": -74.8, "RPBE": -77.1}, "400 °C": {"r²SCAN": -44.3, "r²SCAN+rVV10": -45.0, "PBEsol": -41.4, "RPBE": -42.5}, "800 °C": {"r²SCAN": -27.6, "r²SCAN+rVV10": -28.1, "PBEsol": -25.8, "RPBE": -26.5}}, "in r²SCAN": {"form": "The guest lies 0.84 Å from the nearest site, which is one of Ta. Site with no atom of its own within 0.7 Å: Ta (0.8 Å from the guest).", "guest's nearest atoms' distances, Å": {"Ta": [2.45, 2.45, 2.45], "C": [2.83, 2.83, 2.83]}, "guest's Bader charge, e": -0.82, "guest's Bader volume, Å³": 16.9, "quanta of the guest's vibrations, meV": [33, 33, 45], "relaxation volume, Å³": 3.5, "strain energy of the fixed cell, eV": 0.01, "atoms around the guest (x y z from it, Å)": "Ta 1.57 0.91 -1.65; Ta 0.00 -1.81 -1.65; Ta -1.57 0.91 -1.65; C -1.62 -0.93 2.12; C 0.00 1.87 2.12; C 1.62 -0.93 2.12; Ta -1.59 -2.69 0.88; Ta 1.54 2.72 0.88; Ta -3.13 -0.03 0.88; Ta -1.54 2.72 0.88; Ta 3.13 -0.03 0.88; Ta 1.59 -2.69 0.88; C 1.56 -0.90 -2.87; C 0.00 1.80 -2.87; C -1.56 -0.90 -2.87"}}}, "notes_on_the_results": {"doubts": ["This crystal has empty places, and in the lowest interstitial at least one of its atoms has left its own site, which may take a high barrier. The values assume that such an atom stays near, though it may go off altogether and leave the guest with a vacancy. By the quicker settings, the guest in the undisturbed crystal lies about 0.4 eV higher, and would have a higher solution energy, a stronger binding to vacancies and perhaps a lower barrier, by up to that much."]}, "run_times": ["a perfect crystal, relaxed in r²SCAN in VASP, 4 runs (1 to 3 atoms): 60 to 359 s each on 32 vCPUs (AMD EPYC, Intel Xeon).", "a perfect crystal, relaxed in PBEsol in VASP, 3 runs (1 to 3 atoms): 49 to 291 s each on 32 vCPUs (AMD EPYC, Intel Xeon).", "a perfect crystal, relaxed in RPBE in VASP, 3 runs (1 to 3 atoms): 35 to 324 s each on 32 vCPUs (AMD EPYC, Intel Xeon).", "a perfect crystal, relaxed in r²SCAN+rVV10 in VASP, 3 runs (1 to 3 atoms): 68 to 536 s each on 32 vCPUs (AMD EPYC).", "a reference gas, relaxed in r²SCAN in VASP, with its vibrations, 3 runs (2 atoms): 197 to 272 s each on 16 vCPUs (AMD EPYC).", "a reference gas, relaxed in PBEsol in VASP, with its vibrations, 3 runs (2 atoms): 118 to 195 s each on 16 vCPUs (AMD EPYC).", "a reference gas, relaxed in RPBE in VASP, with its vibrations, 3 runs (2 atoms): 90 to 118 s each on 16 vCPUs (AMD EPYC).", "a reference gas, relaxed in r²SCAN+rVV10 in VASP, with its vibrations, 3 runs (2 atoms): 550 to 918 s each on 16 vCPUs (AMD EPYC).", "single points in r²SCAN and r²SCAN+rVV10 in VASP, with Bader charges by critic2, and r²SCAN's levels on the fine mesh, 14 runs (107 to 109 atoms): 2,593 to 7,480 s each on 32 vCPUs (AMD EPYC, Intel Xeon).", "a PBEsol single point in VASP, on the coarse mesh, 14 runs (107 to 109 atoms): 490 to 1,010 s each on 16 vCPUs (AMD EPYC, Intel Xeon).", "a RPBE single point in VASP, on the coarse mesh, 14 runs (107 to 109 atoms): 663 to 1,441 s each on 16 vCPUs (AMD EPYC, Intel Xeon).", "a search for forms and paths with the learned potential PET-OMat-S 1.0, which only proposes structures (109 atoms): 495 s on 8 vCPUs (Intel Xeon).", "a search for forms and paths with the learned potential PET-MAD-S 1.6, which only proposes structures (109 atoms): 861 s on 8 vCPUs (Intel Xeon).", "the choice of the next runs, with any further paths from the learned potential PET-OMat-S 1.0, 14 runs: 3 to 207 s each on 4 vCPUs (AMD EPYC, Intel Xeon).", "a r²SCAN single point in VASP, to screen a proposed structure, 76 runs (107 to 109 atoms): 414 to 1,427 s each on 16 vCPUs (AMD EPYC, Intel Xeon).", "a r²SCAN relaxation in VASP, with the guest's force constants, 12 runs (108 to 109 atoms): 1,378 to 3,009 s each on 32 vCPUs (AMD EPYC, Intel Xeon).", "a r²SCAN search for a saddle in VASP, with the guest's force constants and a descent to its ends, 10 runs (109 atoms): 868 to 6,271 s each on 32 vCPUs (AMD EPYC, Intel Xeon).", "a r²SCAN search for a saddle in VASP, from an elastic band, with the guest's force constants and a descent to its ends, 2 runs (109 atoms): 4,664 to 9,047 s each on 32 vCPUs (AMD EPYC).", "PBEsol single points in VASP, with and without spin, 4 runs (108 to 109 atoms): 1,345 to 1,750 s each on 16 vCPUs (AMD EPYC, Intel Xeon).", "a search for single sites' forms with the learned potential PET-MAD-S 1.6, which only proposes structures, 2 runs (107 atoms): 308 to 376 s each on 4 vCPUs (AMD EPYC).", "a search for single sites' forms with the learned potential PET-OMat-S 1.0, which only proposes structures, 2 runs (107 atoms): 250 to 279 s each on 4 vCPUs (AMD EPYC).", "a r²SCAN relaxation in VASP, 3 runs (107 atoms): 708 to 1,318 s each on 32 vCPUs (AMD EPYC, Intel Xeon).", "a search for the guest's forms at a vacancy with the learned potential PET-OMat-S 1.0, which only proposes structures, 4 runs (108 atoms): 128 to 193 s each on 8 vCPUs (AMD EPYC, Intel Xeon).", "a search for the guest's forms at a vacancy with the learned potential PET-MAD-S 1.6, which only proposes structures, 2 runs (108 atoms): 155 to 161 s each on 8 vCPUs (Intel Xeon)."]}